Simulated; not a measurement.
{"formula": "Hf2RhAu", "space_group": "C2/m", "property": "orbital make-up of the electronic states", "method": {"name": "r²SCAN, with Löwdin's projections of the states", "program": "our DFT code", "known_error": "In our tests on 61 crystals, our DFT code and VASP agreed within 0.05 eV on a centre and 1 point on a share nine times in ten, but another choice of orbitals often changes a share by 10 to 60% of itself, and typically moves a centre by 0.1 eV, or by 0.3 for an early metal's d and 0.7 for a metal's p."}, "notes": ["Our DFT code projects the states on free atoms' orbitals, made orthogonal by Löwdin's method, and our own script averages over energy, so counts and shares are approximate.", "A shell's centre is the mean energy of the middle 80% of its filled states, over all its element's atoms, and its marks are the means around their 10% and 90% points. Its count includes its share of the bonds, so a formally empty shell has one too.", "Energies are from the Fermi level, and states are counted down to −12 eV, or −17 for Hf 5d. A shell may have gaps between its marks, so its centre is a mean and needn't be a level. Weight in a distant band can pull a mark far out, and the centre too.", "Densities of states are of both spins, and are converged to about 5%, except beside narrow peaks and in dips. Those at the Fermi level are averaged over about 0.1 eV, so beside a steep edge they take in its tail.", "The rest of the states lies in shells that aren't named, such as most elements' outer s, or in no orbital, as between the atoms. Most metals' empty p shells aren't projected on, so their neighbours' counts and shares take in part of that weight.", "These states are calculated without spin–orbit coupling, which would split Au 5d and Hf 5d."], "values": {"filled_shells": {"Hf 5d": {"electrons_per_atom": 3.0, "centre_eV": -2.63, "lower_mark_eV": -5.8, "upper_mark_eV": -0.4}, "Rh 4d": {"electrons_per_atom": 8.3, "centre_eV": -3.28, "lower_mark_eV": -4.6, "upper_mark_eV": -2.0}, "Au 5d": {"electrons_per_atom": 9.5, "centre_eV": -5.62, "lower_mark_eV": -6.5, "upper_mark_eV": -4.0}}, "states_at_the_fermi_level_per_eV_per_atom": 0.51, "mean_states_per_eV_per_atom_in_ranges_from_the_fermi_level": {"−1.5 to 0 eV": 0.61, "−0.3 to 0 eV": 0.6, "0 to 0.3 eV": 0.43, "0 to 1.5 eV": 0.69}, "shares_at_the_fermi_level_percent": {"Hf 5d": 62, "Rh 4d": 10, "Au 5d": 3, "the rest": 25}, "states_at_the_fermi_level_per_eV_per_atom_of_its_element": {"Hf 5d": 0.64, "Rh 4d": 0.21, "Au 5d": 0.058}}, "structure": {"cell": {"a": 13.512, "b": 3.315, "c": 8.732, "beta": 129.78}, "sites": [["Hf", "4i", 0.1356, 0, 0.2469], ["Hf", "4i", 0.1489, 0, 0.7859], ["Rh", "4i", 0.4086, 0, 0.0355], ["Au", "4i", 0.4082, 0, 0.5334]], "relaxed_in": "r²SCAN", "starting_structure": "a guess, made by putting other elements into another crystal's structure, and relaxing or resizing it with learned potentials"}, "ground_state": {"method": "r²SCAN", "program": "our DFT code", "energy_above_hull_meV_per_atom": 0, "magnetic_order": "none"}, "notes_on_the_results": {"notes": ["Within 1.5 eV of the Fermi level the density of states, per eV and atom and averaged over about 0.1 eV, is highest (0.99) at +0.75 eV. Within 1.5 eV of the Fermi level it is lowest (0.32) at the lower end of that range."]}, "run_times": {"this_property": ["Our DFT code, r²SCAN single point with density of states (8 atoms, 11×11×11 k-mesh, 21×21×21 k-mesh for the density of states): 4.4 min on 16 vCPUs (AMD EPYC)."]}}